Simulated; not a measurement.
{"formula": "Bi2ZnO4", "space_group": "C2/m", "property": "band gap", "method": {"name": "HSE06, without phonons or spin–orbit coupling, but for the values that name the coupling", "program": "dft", "known_error": "In our tests on 56 compounds of Tl, Pb or Bi, HSE06 without spin–orbit coupling missed the measured gap by 0.5 eV on average, and was usually too wide."}, "notes": ["HSE06's band edges were sought on its k-mesh, at points where the ground state's bands lie at or near their edges, and where its own levels pointed to a narrower gap. So a place that symmetry doesn't fix is usually taken from those bands, and is only rough.", "The change that spin–orbit coupling makes to the gap is from HSE06 made self-consistent with it.", "In our tests on 16 gaps under 4 eV, HSE06 with the coupling was 0.2 eV narrower than measured on average, and it can be 1 eV narrower in an ionic crystal.", "Coordinates of k are in the reciprocal axes of the conventional cell."], "caution": "The crystal's structure or ground state is in some doubt; see the notes after the results.", "values": {"band_gap_eV": 2.91, "gap_type": "indirect", "valence_top_at": "zone-boundary point k = (1, 0, 0)", "conduction_bottom_at": "near k = (0.75, 0, −0.4)", "least_direct_gap_eV": 3.01, "least_direct_gap_at": "zone-boundary point k = (1, 0, 0)", "band_gap_with_spin_orbit_eV": 2.71, "least_direct_gap_with_spin_orbit_eV": 2.8}, "structure": {"cell": {"a": 10.201, "b": 3.371, "c": 13.038, "beta": 112.34}, "sites": [["Bi", "4i", 0.2123, 0, 0.3657], ["Bi", "4i", 0.3422, 0, 0.1346], ["Zn", "2a", 0, 0, 0], ["Zn", "2c", 0, 0, 0.5], ["O", "4i", 0.0098, 0, 0.8529], ["O", "4i", 0.1547, 0, 0.6522], ["O", "4i", 0.3411, 0, 0.9696], ["O", "4i", 0.3744, 0, 0.53]], "relaxed_in": "r²SCAN+rVV10", "starting_structure": "a guess, made by putting other elements into a structure that a learned potential had relaxed, and scaling its cell"}, "ground_state": {"method": "r²SCAN+rVV10", "program": "dft", "energy_above_hull_meV_per_atom": 84, "band_gap_eV": 2.11, "band_gap_with_spin_orbit_eV": 1.91, "magnetic_order": "none"}, "notes_on_the_results": {"notes": ["At their nearest, the two edges' k-points lie 0.29 Å⁻¹ apart.", "The remaining notes are on the crystal's structure and ground state.", "The crystal's relaxation moved far from the starting structure.", "Another structure of this formula, one built by analogy with a form of ZnSb₂O₄, in space group P4_2/mbc, lies 30 meV per atom below the crystal."]}, "run_times": {"this_property": ["HSE06 single point with band energies, 2 runs (14 atoms): 14 s (25 k-points, bands at 2 k-points) and 26 s (64 k-points, bands at 3 k-points) on 16 vCPUs (AMD EPYC).", "HSE06+SOC single point with band energies (14 atoms, 25 k-points, bands at 2 k-points): 70 s on 16 vCPUs (AMD EPYC).", "Together these used 29 vCPU-minutes."]}}